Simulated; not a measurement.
{"material": "P-3m1 Ba₅Ta₄O₁₅(0001) on P4₁2₁2 TeO₂(101)", "family": "junctions of semiconductors and insulators", "design": {"substrate": "TeO2", "film": "Ba5Ta4O15", "fit": 1}, "method": "One abrupt interface between two stoichiometric slabs in vacuum, at 0 K, with the film strained to the substrate. Indices are on the axes of each space group's standard setting. Each crystal was relaxed beforehand in r²SCAN+rVV10 in VASP. The learned potential PET-MAD ranked its faces and endings, and with D3 chose the arrangement, and but for magnetic metals and some other magnets set the film's thinning and inner displacements and each slab's far face, which DFT holds as they are. r²SCAN+rVV10 in our DFT code (PAW, 480 eV, dipole correction) relaxed up to 6 Å on each side of the interface, and the same atoms of each slab alone, for up to three pairs of endings. The values are those of the pair with the highest work of separation less the cost of its two cuts, which is the potential's less what the bare slabs gain in DFT. Band edges are those of the unstrained bulk crystals in HSE06, plus any spin–orbit shift from r²SCAN in VASP, lined up by the atoms' potentials in each slab's middle, and followed to the interface along any field there.", "check_against_measurements": {"summary": "The valence offsets were compared with published measurements on 103 pairs, whatever face was measured, and the conduction offsets on 40, many of them derived from measured gaps. They were 0.91 and 0.93 eV off (root mean square). Half of the valence offsets were within 0.38 eV, but 19 missed by over 1 eV, and the worst by 3.9 eV. Sorted afterwards, those with a face that is said to be made neutral by a partly filled plane, or with a warning of a field, did no better than predicting no change, and those with a gap of over 6 eV were about 1.2 eV off. The work and the dipole are unchecked. About a fifth of the library was added after this comparison: most of its magnets, ordered alloys and semimetals, every crystal of over 24 atoms, and those with Pr, Nd or a noble gas.", "properties": {"valence offset": {"bar": "missed, with a mean error in a change of 0.92 eV, against a bar of 0.35 and 1.76 for predicting no change", "least_change_taken_as_resolved": "0.95 eV"}, "conduction offset": {"bar": "missed, with a mean error in a change of 0.70 eV, against a bar of 0.35 and 1.42 for predicting no change", "least_change_taken_as_resolved": "0.95 eV"}}}, "warnings": ["Nothing tests how far the two crystals would react in time, or whether this interface could be grown. Other faces, endings or oxygen contents can give very different values."], "caution": "Some of these results are doubtful; see the notes after them.", "substrate": {"formula": "TeO2", "space_group": "P4_12_12", "lattice_lengths_A": [4.776, 4.776, 7.6], "face": "(101)", "cells_in_the_ending": 1, "outer_planes_before_relaxing": "TeO₂, TeO at 0.9 Å, O at 1.2 Å, TeO at 1.7 Å", "on_the_relaxed_bare_face": "each element's outermost atom lies at a depth of 0.0 Å for O and 0.1 Å for Te", "hse06_gap_eV": 4.13, "r2scan_rvv10_gap_without_spin_orbit_coupling_eV": 3.46, "spin_orbit_coupling_included": true, "bare_ionisation_energy_eV": 7.07, "bare_electron_affinity_eV": 2.95}, "film": {"formula": "Ba5Ta4O15", "space_group": "P-3m1", "lattice_lengths_A": [5.779, 5.779, 11.782], "face": "(0001)", "cells_in_the_ending": 1, "outer_planes_before_relaxing": "Ba, O₃ at 0.5 Å, Ta at 1.4 Å, BaO₃ at 2.8 Å", "on_the_relaxed_bare_face": "each element's outermost atom lies at a depth of 0.0 Å for Ba, 0.3 Å for O and 1.2 Å for Ta", "note": "The lattice lengths are the unstrained crystal's, and the bare levels the strained film's.", "hse06_gap_eV": 4.35, "r2scan_rvv10_gap_without_spin_orbit_coupling_eV": 3.53, "spin_orbit_coupling_included": true, "bare_ionisation_energy_eV": 5.62, "bare_electron_affinity_eV": 1.27}, "fit": "3 cells of Ba₅Ta₄O₁₅(0001) on 2 of TeO₂(101), with [01-10] along [010], in 85.7 Å² and 264 atoms; the film is strained by +3.5% and −4.6% in the plane and +0.9% along its normal", "values": {"valence_offset_eV": 0.52, "conduction_offset_eV": 0.75, "work_of_separation_J_per_m2": 0.69, "shortest_distance_across_A": 1.92, "interface_dipole_eV": -0.93, "alignment": "staggered (type II), with the lower conduction edge in TeO₂ and the higher valence edge in Ba₅Ta₄O₁₅"}, "standard_errors": {}, "definitions": {"valence_offset_eV": "The film's valence edge less the substrate's.", "conduction_offset_eV": "The film's conduction edge less the substrate's.", "work_of_separation_J_per_m2": "The energy to part the interface into two relaxed slabs, with the film still strained.", "shortest_distance_across_A": "The shortest distance between an atom of the substrate and one of the film.", "interface_dipole_eV": "How far joining raises the film's levels against the substrate's, from where a common vacuum level puts them."}, "search": ["the learned potential PET-MAD, with D3's dispersion, relaxed 32 placings, and has a work of separation of 0.74 J/m² for this one", "TeO₂ ends, before relaxing and in one cell of its face, in TeO₂, TeO at 0.9 Å, O at 1.2 Å, TeO at 1.7 Å", "Ba₅Ta₄O₁₅ ends, before relaxing and in one cell of its face, in Ba, O₃ at 0.5 Å, Ta at 1.4 Å, BaO₃ at 2.8 Å"], "other_endings": [], "bonding": "shortest distance across 1.92 Å (O–Te, the film's atom first); contacts within 1.17 times their covalent radii and 0.7 Å of both atoms' shortest: O–Te 2.3 per nm² at 1.92–2.17 Å, Ba–O 10.5 per nm² at 2.59–3.19 Å", "structure": {"cell_A": [[-9.552, 0.0, 0.0], [-4.776, -8.976, 0.0], [0.0, 0.0, 57.6]], "symbols": "Te O O O Te O O Te O O O Te Te O O O Te O O Te O O O Te Te O O O Te O O Te O O O Te Te O O O Te O O Te O O O Te Te O O O Te O O Te O O O Te Te O O O Te O O Te O O O Te Te O O O Te O O Te O O O Te Te O O O Te O O Te O O O Te Te O O O Te O O Te O O O Te Te O O O Te O O Te O O O Te Ba O O O Ta Ba O O O Ta Ba O O O Ta O O O Ba Ta O O O Ba Ba O O O Ta Ba O O O Ta Ba O O O Ta O O O Ba Ta O O O Ba Ba O O O Ta Ba O O O Ta Ba O O O Ta O O O Ba Ta O O O Ba Ba O O O Ta Ba O O O Ta Ba O O O Ta O O O Ba Ta O O O Ba Ba O O O Ta Ba O O O Ta Ba O O O Ta O O O Ba Ta O O O Ba Ba O O O Ta Ba O O O Ta Ba O O O Ta O O O Ba Ta O O O Ba", "substrate_atoms": 120, "positions_from_the_learned_potential_A": [[-4.82, -1.51, 7.2], [-8.83, -3.56, 7.34], [-5.68, -8.74, 7.1], [-5.52, -6.0, 7.6], [-6.88, -7.28, 7.93], [-6.18, -2.27, 8.28], [-8.52, -0.83, 8.69], [-9.38, -4.58, 8.82], [-7.99, -5.85, 9.08], [-7.93, -3.4, 9.97], [-6.44, -7.93, 9.67], [-7.28, -1.66, 9.96], [-4.87, -7.58, 11.11], [-8.89, -1.23, 11.27], [-5.42, -5.79, 11.32], [-5.92, -3.18, 11.83], [-7.05, -4.69, 12.13], [-6.01, -8.47, 12.33], [-8.4, -7.12, 12.75], [-9.44, -1.92, 12.96], [-8.32, -3.41, 13.24], [-7.82, -0.84, 13.77], [-6.51, -5.28, 13.83], [-7.27, -8.02, 13.97], [-4.88, -5.02, 15.16], [-8.9, -7.76, 15.3], [-5.43, -3.23, 15.36], [-5.93, -0.66, 15.89], [-7.05, -2.14, 16.18], [-6.01, -5.93, 16.38], [-8.4, -4.58, 16.8], [-9.44, -8.36, 17.0], [-8.32, -0.87, 17.29], [-7.82, -7.27, 17.81], [-6.51, -2.74, 17.88], [-7.27, -5.48, 18.01], [-4.88, -2.48, 19.21], [-8.9, -5.22, 19.34], [-5.43, -0.69, 19.41], [-5.93, -7.09, 19.93], [-7.05, -8.58, 20.22], [-6.01, -3.39, 20.42], [-8.4, -2.03, 20.84], [-9.47, -5.79, 21.05], [-8.41, -7.35, 21.39], [-7.89, -4.74, 21.83], [-6.36, -0.08, 21.99], [-7.27, -2.97, 22.06], [-4.91, -8.94, 23.36], [-8.86, -2.59, 23.46], [-5.33, -7.06, 23.41], [-6.04, -4.48, 23.66], [-6.89, -6.09, 24.3], [-5.88, -0.86, 24.5], [-3.78, -0.13, 26.77], [-9.56, -3.29, 25.06], [-8.37, -4.68, 25.4], [-7.87, -1.72, 26.22], [-6.25, -6.21, 26.01], [-6.91, -0.15, 26.05], [-9.59, -1.51, 7.2], [-4.05, -3.56, 7.34], [-10.46, -8.74, 7.1], [-10.3, -6.0, 7.6], [-11.65, -7.28, 7.93], [-1.4, -2.27, 8.28], [-3.74, -0.83, 8.69], [-4.61, -4.58, 8.82], [-3.21, -5.85, 9.08], [-3.16, -3.4, 9.97], [-11.22, -7.93, 9.67], [-2.5, -1.66, 9.96], [-9.64, -7.58, 11.11], [-4.12, -1.23, 11.27], [-10.2, -5.79, 11.32], [-10.7, -3.18, 11.83], [-11.83, -4.69, 12.13], [-10.78, -8.47, 12.33], [-13.17, -7.12, 12.75], [-4.67, -1.92, 12.96], [-3.54, -3.41, 13.24], [-3.04, -0.84, 13.77], [-11.28, -5.28, 13.83], [-12.05, -8.02, 13.97], [-9.66, -5.02, 15.16], [-13.67, -7.76, 15.3], [-10.21, -3.23, 15.36], [-1.16, -0.66, 15.89], [-2.28, -2.14, 16.18], [-10.78, -5.93, 16.38], [-3.62, -4.58, 16.8], [-4.67, -8.36, 17.0], [-3.54, -0.87, 17.29], [-12.6, -7.27, 17.81], [-1.73, -2.74, 17.88], [-12.05, -5.48, 18.01], [-9.66, -2.48, 19.21], [-4.12, -5.22, 19.34], [-0.66, -0.69, 19.41], [-10.71, -7.09, 19.93], [-11.83, -8.58, 20.22], [-10.78, -3.39, 20.42], [-3.62, -2.03, 20.84], [-4.65, -5.82, 21.06], [-13.05, -7.31, 21.32], [-3.05, -4.71, 21.88], [-1.72, -0.18, 21.94], [-2.47, -2.92, 22.08], [-9.57, -8.91, 23.16], [-4.0, -2.6, 23.56], [-9.89, -7.23, 23.84], [-10.82, -4.36, 23.99], [-11.83, -6.05, 24.37], [-1.26, -0.69, 24.6], [-12.92, -8.19, 24.94], [-4.8, -3.41, 25.08], [-3.87, -5.08, 25.1], [-3.4, -2.99, 26.44], [-11.21, -6.25, 26.1], [-2.62, -1.42, 27.39], [-6.74, -5.05, 50.5], [-9.41, -6.46, 50.16], [-6.85, -7.66, 50.08], [-4.26, -0.65, 50.1], [-5.23, -7.96, 49.27], [-8.47, -7.94, 48.07], [-6.07, -6.36, 47.78], [-8.55, -5.04, 47.74], [-6.18, -3.51, 47.83], [-6.9, -4.96, 46.74], [-5.31, -7.94, 45.5], [-5.32, -4.95, 45.5], [-7.7, -6.45, 45.5], [-7.7, -3.46, 45.5], [-8.5, -7.94, 44.27], [-9.28, -6.5, 43.22], [-6.86, -7.94, 43.25], [-4.5, -0.42, 43.22], [-6.9, -4.95, 42.99], [-5.33, -7.94, 41.77], [-6.08, -6.49, 40.91], [-8.48, -5.02, 40.92], [-6.17, -3.37, 40.91], [-8.51, -7.93, 40.36], [-6.89, -4.96, 38.76], [-9.32, -6.4, 38.22], [-6.93, -7.87, 38.2], [-4.46, -0.54, 38.21], [-5.29, -7.94, 37.35], [-8.51, -7.94, 36.13], [-6.13, -6.4, 35.9], [-8.55, -4.96, 35.87], [-6.13, -3.5, 35.9], [-6.91, -4.95, 34.86], [-5.31, -7.94, 33.62], [-5.32, -4.95, 33.62], [-7.7, -6.45, 33.62], [-7.7, -3.46, 33.62], [-8.55, -7.92, 32.33], [-9.3, -6.48, 31.34], [-6.84, -7.96, 31.44], [-4.54, -0.43, 31.35], [-6.94, -4.94, 31.03], [-5.48, -7.91, 29.87], [-6.27, -6.53, 28.99], [-8.62, -4.68, 29.09], [-5.99, -3.45, 28.99], [-8.61, -6.59, 27.39], [-1.96, -2.06, 50.5], [-4.63, -3.47, 50.16], [-11.63, -4.67, 50.08], [-4.26, -6.64, 50.1], [-10.01, -4.97, 49.27], [-3.69, -4.95, 48.07], [-10.84, -3.36, 47.78], [-3.77, -2.05, 47.74], [-1.4, -0.52, 47.83], [-2.12, -1.96, 46.74], [-10.09, -4.95, 45.5], [-10.09, -1.96, 45.5], [-2.93, -3.45, 45.5], [-2.93, -0.46, 45.5], [-3.72, -4.95, 44.27], [-4.5, -3.5, 43.22], [-11.63, -4.95, 43.25], [-4.5, -6.4, 43.22], [-2.12, -1.96, 42.99], [-10.11, -4.95, 41.77], [-10.86, -3.5, 40.91], [-3.7, -2.03, 40.92], [-1.4, -0.38, 40.91], [-3.73, -4.94, 40.36], [-2.12, -1.96, 38.76], [-4.55, -3.41, 38.22], [-11.7, -4.88, 38.2], [-4.46, -6.53, 38.21], [-10.07, -4.95, 37.35], [-3.73, -4.95, 36.13], [-10.9, -3.41, 35.9], [-3.77, -1.96, 35.87], [-1.36, -0.5, 35.9], [-2.13, -1.96, 34.86], [-10.09, -4.95, 33.62], [-10.09, -1.96, 33.62], [-2.93, -3.45, 33.62], [-2.93, -0.46, 33.62], [-3.76, -4.96, 32.36], [-4.48, -3.48, 31.35], [-11.63, -4.96, 31.44], [-4.54, -6.39, 31.31], [-2.18, -1.92, 31.21], [-10.28, -4.85, 29.91], [-11.08, -3.45, 29.04], [-3.68, -1.85, 28.95], [-1.46, -0.44, 29.06], [-3.84, -5.47, 27.91], [-11.51, -8.04, 50.5], [-9.41, -0.48, 50.16], [-6.85, -1.68, 50.08], [-9.04, -3.64, 50.1], [-5.23, -1.98, 49.27], [-8.47, -1.96, 48.07], [-6.07, -0.37, 47.78], [-13.32, -8.03, 47.74], [-10.95, -6.51, 47.83], [-11.67, -7.95, 46.74], [-5.31, -1.96, 45.5], [-10.09, -7.94, 45.5], [-7.7, -0.46, 45.5], [-12.48, -6.45, 45.5], [-8.5, -1.96, 44.27], [-9.28, -0.51, 43.22], [-6.86, -1.96, 43.25], [-9.27, -3.41, 43.22], [-11.67, -7.94, 42.99], [-5.33, -1.96, 41.77], [-6.08, -0.5, 40.91], [-13.25, -8.01, 40.92], [-10.95, -6.36, 40.91], [-8.51, -1.95, 40.36], [-11.67, -7.95, 38.76], [-9.32, -0.42, 38.22], [-6.93, -1.89, 38.2], [-9.23, -3.54, 38.21], [-5.29, -1.95, 37.35], [-8.51, -1.95, 36.13], [-6.13, -0.41, 35.9], [-13.33, -7.95, 35.87], [-10.91, -6.49, 35.9], [-11.68, -7.94, 34.86], [-5.31, -1.96, 33.62], [-10.09, -7.94, 33.62], [-7.7, -0.46, 33.62], [-12.48, -6.45, 33.62], [-8.5, -1.95, 32.39], [-9.26, -0.54, 31.31], [-6.86, -2.04, 31.32], [-9.35, -3.36, 31.37], [-11.68, -7.94, 30.91], [-5.38, -2.0, 29.86], [-6.32, -0.72, 28.99], [-13.42, -7.93, 28.96], [-10.96, -6.27, 28.97], [-8.64, -2.02, 28.73]], "relaxed_positions_A": [[-4.82, -1.51, 7.2], [-8.83, -3.56, 7.34], [-5.68, -8.74, 7.1], [-5.52, -6.0, 7.6], [-6.88, -7.28, 7.93], [-6.18, -2.27, 8.28], [-8.52, -0.83, 8.69], [-9.38, -4.58, 8.82], [-7.99, -5.85, 9.08], [-7.93, -3.4, 9.97], [-6.44, -7.93, 9.67], [-7.28, -1.66, 9.96], [-4.87, -7.58, 11.11], [-8.89, -1.23, 11.27], [-5.42, -5.79, 11.32], [-5.92, -3.18, 11.83], [-7.05, -4.69, 12.13], [-6.01, -8.47, 12.33], [-8.4, -7.12, 12.75], [-9.44, -1.92, 12.96], [-8.32, -3.41, 13.24], [-7.82, -0.84, 13.77], [-6.51, -5.28, 13.83], [-7.27, -8.02, 13.97], [-4.88, -5.02, 15.16], [-8.9, -7.76, 15.3], [-5.43, -3.23, 15.36], [-5.93, -0.66, 15.89], [-7.05, -2.14, 16.18], [-6.01, -5.93, 16.38], [-8.4, -4.58, 16.8], [-9.44, -8.36, 17.0], [-8.32, -0.87, 17.29], [-7.82, -7.27, 17.81], [-6.51, -2.74, 17.88], [-7.27, -5.48, 18.01], [-4.88, -2.48, 19.21], [-8.9, -5.22, 19.34], [-5.43, -0.69, 19.41], [-5.93, -7.09, 19.93], [-7.05, -8.58, 20.22], [-6.01, -3.39, 20.42], [-8.4, -2.03, 20.84], [-9.46, -5.8, 21.05], [-8.39, -7.35, 21.36], [-7.89, -4.73, 21.8], [-6.38, -0.12, 21.97], [-7.28, -2.97, 22.08], [-4.91, -8.95, 23.36], [-8.86, -2.63, 23.44], [-5.35, -7.08, 23.39], [-6.05, -4.5, 23.65], [-6.89, -6.09, 24.3], [-5.88, -0.82, 24.52], [-3.73, -0.14, 26.71], [-9.57, -3.3, 25.06], [-8.39, -4.69, 25.38], [-7.88, -1.71, 26.2], [-6.26, -6.24, 25.99], [-6.94, -0.12, 26.06], [-9.59, -1.51, 7.2], [-4.05, -3.56, 7.34], [-10.46, -8.74, 7.1], [-10.3, -6.0, 7.6], [-11.65, -7.28, 7.93], [-1.4, -2.27, 8.28], [-3.74, -0.83, 8.69], [-4.61, -4.58, 8.82], [-3.21, -5.85, 9.08], [-3.16, -3.4, 9.97], [-11.22, -7.93, 9.67], [-2.5, -1.66, 9.96], [-9.64, -7.58, 11.11], [-4.12, -1.23, 11.27], [-10.2, -5.79, 11.32], [-10.7, -3.18, 11.83], [-11.83, -4.69, 12.13], [-10.78, -8.47, 12.33], [-13.17, -7.12, 12.75], [-4.67, -1.92, 12.96], [-3.54, -3.41, 13.24], [-3.04, -0.84, 13.77], [-11.28, -5.28, 13.83], [-12.05, -8.02, 13.97], [-9.66, -5.02, 15.16], [-13.67, -7.76, 15.3], [-10.21, -3.23, 15.36], [-1.16, -0.66, 15.89], [-2.28, -2.14, 16.18], [-10.78, -5.93, 16.38], [-3.62, -4.58, 16.8], [-4.67, -8.36, 17.0], [-3.54, -0.87, 17.29], [-12.6, -7.27, 17.81], [-1.73, -2.74, 17.88], [-12.05, -5.48, 18.01], [-9.66, -2.48, 19.21], [-4.12, -5.22, 19.34], [-0.66, -0.69, 19.41], [-10.71, -7.09, 19.93], [-11.83, -8.58, 20.22], [-10.78, -3.39, 20.42], [-3.62, -2.03, 20.84], [-4.65, -5.82, 21.06], [-13.06, -7.31, 21.3], [-3.08, -4.69, 21.87], [-1.72, -0.19, 21.93], [-2.48, -2.91, 22.08], [-9.6, -8.91, 23.16], [-4.02, -2.61, 23.52], [-9.93, -7.21, 23.76], [-10.85, -4.36, 24.01], [-11.87, -6.05, 24.37], [-1.23, -0.74, 24.59], [-12.94, -8.21, 24.93], [-4.78, -3.39, 25.07], [-3.9, -5.09, 25.09], [-3.35, -2.98, 26.35], [-11.24, -6.28, 26.08], [-2.59, -1.41, 27.37], [-6.77, -5.04, 50.43], [-9.44, -6.45, 50.09], [-6.89, -7.65, 50.01], [-4.3, -0.64, 50.02], [-5.27, -7.96, 49.2], [-8.51, -7.93, 48.0], [-6.1, -6.35, 47.71], [-8.58, -5.03, 47.67], [-6.21, -3.51, 47.75], [-6.93, -4.95, 46.67], [-5.35, -7.93, 45.43], [-5.35, -4.94, 45.43], [-7.74, -6.44, 45.43], [-7.74, -3.45, 45.43], [-8.54, -7.94, 44.2], [-9.32, -6.49, 43.15], [-6.89, -7.93, 43.18], [-4.53, -0.41, 43.15], [-6.93, -4.94, 42.92], [-5.37, -7.94, 41.7], [-6.12, -6.48, 40.83], [-8.51, -5.01, 40.85], [-6.21, -3.36, 40.84], [-8.54, -7.92, 40.29], [-6.93, -4.95, 38.69], [-9.36, -6.4, 38.15], [-6.97, -7.87, 38.13], [-4.49, -0.54, 38.14], [-5.33, -7.93, 37.28], [-8.54, -7.93, 36.06], [-6.16, -6.39, 35.83], [-8.59, -4.95, 35.8], [-6.17, -3.49, 35.83], [-6.94, -4.94, 34.78], [-5.35, -7.93, 33.55], [-5.35, -4.94, 33.55], [-7.74, -6.44, 33.55], [-7.74, -3.45, 33.55], [-8.58, -7.91, 32.28], [-9.33, -6.47, 31.27], [-6.87, -7.95, 31.37], [-4.57, -0.42, 31.27], [-6.98, -4.93, 31.0], [-5.5, -7.89, 29.82], [-6.28, -6.5, 28.94], [-8.64, -4.67, 29.04], [-6.02, -3.45, 28.93], [-8.59, -6.62, 27.41], [-2.0, -2.05, 50.43], [-4.67, -3.46, 50.09], [-11.66, -4.66, 50.01], [-4.3, -6.63, 50.02], [-10.05, -4.96, 49.2], [-3.73, -4.94, 48.0], [-10.88, -3.36, 47.71], [-3.81, -2.04, 47.67], [-1.44, -0.52, 47.75], [-2.16, -1.96, 46.67], [-10.13, -4.94, 45.43], [-10.13, -1.95, 45.43], [-2.97, -3.45, 45.43], [-2.96, -0.46, 45.43], [-3.76, -4.94, 44.2], [-4.54, -3.5, 43.15], [-11.67, -4.94, 43.18], [-4.53, -6.4, 43.15], [-2.16, -1.95, 42.92], [-10.15, -4.94, 41.7], [-10.9, -3.49, 40.83], [-3.74, -2.02, 40.85], [-1.43, -0.37, 40.84], [-3.77, -4.93, 40.29], [-2.15, -1.96, 38.69], [-4.58, -3.4, 38.15], [-11.74, -4.88, 38.13], [-4.49, -6.52, 38.14], [-10.11, -4.94, 37.28], [-3.77, -4.94, 36.06], [-10.94, -3.4, 35.83], [-3.81, -1.96, 35.8], [-1.4, -0.5, 35.83], [-2.17, -1.95, 34.78], [-10.13, -4.94, 33.55], [-10.13, -1.95, 33.55], [-2.97, -3.45, 33.55], [-2.96, -0.46, 33.55], [-3.79, -4.96, 32.31], [-4.52, -3.48, 31.28], [-11.67, -4.94, 31.37], [-4.56, -6.39, 31.23], [-2.22, -1.91, 31.16], [-10.3, -4.84, 29.86], [-11.1, -3.44, 28.98], [-3.7, -1.87, 28.86], [-1.56, -0.39, 28.98], [-3.86, -5.43, 27.93], [-11.55, -8.04, 50.43], [-9.44, -0.47, 50.09], [-6.89, -1.67, 50.01], [-9.07, -3.64, 50.02], [-5.27, -1.97, 49.2], [-8.51, -1.95, 48.0], [-6.1, -0.36, 47.71], [-13.36, -8.02, 47.67], [-10.99, -6.5, 47.75], [-11.71, -7.94, 46.67], [-5.35, -1.95, 45.43], [-10.13, -7.94, 45.43], [-7.74, -0.46, 45.43], [-12.52, -6.44, 45.43], [-8.54, -1.95, 44.2], [-9.32, -0.51, 43.15], [-6.89, -1.95, 43.18], [-9.31, -3.4, 43.15], [-11.71, -7.93, 42.92], [-5.37, -1.95, 41.7], [-6.12, -0.5, 40.83], [-13.29, -8.0, 40.85], [-10.99, -6.35, 40.84], [-8.54, -1.94, 40.29], [-11.71, -7.94, 38.69], [-9.36, -0.41, 38.15], [-6.97, -1.88, 38.13], [-9.27, -3.53, 38.14], [-5.33, -1.95, 37.28], [-8.54, -1.95, 36.06], [-6.16, -0.41, 35.83], [-13.36, -7.94, 35.8], [-10.95, -6.48, 35.83], [-11.72, -7.93, 34.78], [-5.35, -1.95, 33.55], [-10.13, -7.94, 33.55], [-7.74, -0.46, 33.55], [-12.52, -6.44, 33.55], [-8.54, -1.94, 32.34], [-9.3, -0.54, 31.23], [-6.9, -2.02, 31.25], [-9.38, -3.35, 31.31], [-11.71, -7.93, 30.86], [-5.4, -1.99, 29.79], [-6.34, -0.71, 28.9], [-13.45, -7.95, 28.89], [-10.98, -6.27, 28.92], [-8.66, -2.02, 28.71]], "largest_force_eV_per_A": 0.189}, "notes_on_the_results": {"warnings": ["The joined cell has rearranged, moving an atom of O in TeO₂ by 1.9 Å and an atom of Ba in Ba₅Ta₄O₁₅ by 1.6 Å, and another search could end elsewhere.", "The crystals have begun to react or mix, and the values include that. These atoms have lost at least half of their shortest bonds to their own crystal, and are bonded to the other: 2 O of TeO₂ (from Te to Ba) and 1 Ba of Ba₅Ta₄O₁₅ (from O to O)."]}, "run_times": ["structure search with the learned potential PET-MAD and D3 (264 atoms): 970 s on 16 vCPUs (AMD EPYC).", "r²SCAN+rVV10 potentials and edges of a bulk crystal in our DFT code, 2 runs (12 to 24 atoms): 5 to 6 s each on 16 vCPUs (AMD EPYC).", "HSE06 band edges of a bulk crystal in our DFT code (12 atoms): 10 s on 16 vCPUs (AMD EPYC).", "HSE06 band edges of a bulk crystal in our DFT code (24 atoms): 8 s on 60 vCPUs (AMD EPYC).", "r²SCAN+rVV10 relaxation of a slab in our DFT code, 3 runs (120 to 264 atoms): 111 to 1,617 s each on 16 vCPUs (AMD EPYC, Intel Xeon).", "r²SCAN+rVV10 single point of a slab in our DFT code (264 atoms): 690 s on 60 vCPUs (Intel Xeon).", "r²SCAN+rVV10 single point of a slab in our DFT code, 2 runs (120 to 144 atoms): 115 to 269 s each on 16 vCPUs (AMD EPYC)."]}